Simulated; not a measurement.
{"material": "R-3 CaPtF₆(11-20) on P4/nmm PbBrF(001)", "family": "junctions of semiconductors and insulators", "design": {"substrate": "PbBrF", "film": "CaPtF6", "fit": 1}, "method": "One abrupt interface between two stoichiometric slabs in vacuum, at 0 K, with the film strained to the substrate. Indices are on the axes of each space group's standard setting. Each crystal was relaxed beforehand in r²SCAN+rVV10 in VASP. The learned potential PET-MAD ranked its faces and endings, and with D3 chose the arrangement, and but for magnetic metals and some other magnets set the film's thinning and inner displacements and each slab's far face, which DFT holds as they are. r²SCAN+rVV10 in our DFT code (PAW, 480 eV, dipole correction) relaxed up to 6 Å on each side of the interface, and the same atoms of each slab alone, for up to three pairs of endings. The values are those of the pair with the highest work of separation less the cost of its two cuts, which is the potential's less what the bare slabs gain in DFT. Band edges are those of the unstrained bulk crystals in HSE06, plus any spin–orbit shift, lined up by the atoms' potentials in each slab's middle, and followed to the interface along any field there. The spin–orbit shifts of PbBrF are HSE06's own, on that build. They're how far the whole zone's edges move, against the mean potential, when the coupling is turned on. The spin–orbit shifts of CaPtF₆ are from r²SCAN in VASP.", "check_against_measurements": {"summary": "The valence offsets were compared with published measurements on 103 pairs, whatever face was measured, and the conduction offsets on 40, many of them derived from measured gaps. They were 0.91 and 0.93 eV off (root mean square). Half of the valence offsets were within 0.38 eV, but 19 missed by over 1 eV, and the worst by 3.9 eV. Sorted afterwards, those with a face that is said to be made neutral by a partly filled plane, or with a warning of a field, did no better than predicting no change, and those with a gap of over 6 eV were about 1.2 eV off. The work and the dipole are unchecked. About a fifth of the library was added after this comparison: most of its magnets, ordered alloys and semimetals, every crystal of over 24 atoms, and those with Pr, Nd or a noble gas.", "properties": {"valence offset": {"bar": "missed, with a mean error in a change of 0.92 eV, against a bar of 0.35 and 1.76 for predicting no change", "least_change_taken_as_resolved": "0.95 eV"}, "conduction offset": {"bar": "missed, with a mean error in a change of 0.70 eV, against a bar of 0.35 and 1.42 for predicting no change", "least_change_taken_as_resolved": "0.95 eV"}}}, "known_limit": "Our DFT code often warns that a k-mesh, which is shifted off Γ, lacks the crystal's symmetry. For 107 bulk crystals with that warning, the HSE06 gaps were within 0.1 eV of VASP's. Its effect on the slabs is untested.", "warnings": ["Nothing tests how far the two crystals would react in time, or whether this interface could be grown. Other faces, endings or oxygen contents can give very different values."], "caution": "Some of these results are doubtful; see the notes after them.", "substrate": {"formula": "PbBrF", "space_group": "P4/nmm", "lattice_lengths_A": [4.174, 4.174, 7.55], "face": "(001)", "cells_in_the_ending": 1, "outer_planes_before_relaxing": "Br, Pb at 1.2 Å, F₂ at 2.6 Å", "on_the_relaxed_bare_face": "each element's outermost atom lies at a depth of 0.0 Å for Br, 1.3 Å for Pb and 2.7 Å for F", "hse06_gap_eV": 3.18, "r2scan_rvv10_gap_without_spin_orbit_coupling_eV": 2.93, "spin_orbit_coupling_included": true, "bare_ionisation_energy_eV": 7.6, "bare_electron_affinity_eV": 4.42}, "film": {"formula": "CaPtF6", "space_group": "R-3", "lattice_lengths_A": [5.068, 5.068, 14.946], "face": "(11-20)", "cells_in_the_ending": 1, "outer_planes_before_relaxing": "F, F₂ at 0.8 Å, CaPt at 1.6 Å, F₃ at 2.4 Å (the cut goes through a plane of F₃, and leaves it partly filled, with F)", "on_the_relaxed_bare_face": "each element's outermost atom lies at a depth of 0.0 Å for F, 1.6 Å for Pt and 1.9 Å for Ca", "note": "The lattice lengths are the unstrained crystal's, and the bare levels the strained film's.", "hse06_gap_eV": 4.65, "r2scan_rvv10_gap_without_spin_orbit_coupling_eV": 3.16, "spin_orbit_coupling_included": true, "bare_ionisation_energy_eV": 9.53, "bare_electron_affinity_eV": 4.88}, "fit": "2 cells of CaPtF₆(11-20) on 5 of PbBrF(001), with [1-10-1] along [110], in 87.1 Å² and 218 atoms; the film is strained by +2.3% and −2.6% in the plane and −0.5% along its normal", "values": {"valence_offset_eV": -1.59, "conduction_offset_eV": -0.13, "work_of_separation_J_per_m2": 0.31, "shortest_distance_across_A": 2.47, "interface_dipole_eV": 0.33, "alignment": "between types I and II, as the two conduction edges are nearly level"}, "standard_errors": {}, "definitions": {"valence_offset_eV": "The film's valence edge less the substrate's.", "conduction_offset_eV": "The film's conduction edge less the substrate's.", "work_of_separation_J_per_m2": "The energy to part the interface into two relaxed slabs, with the film still strained.", "shortest_distance_across_A": "The shortest distance between an atom of the substrate and one of the film.", "interface_dipole_eV": "How far joining raises the film's levels against the substrate's, from where a common vacuum level puts them."}, "search": ["the learned potential PET-MAD, with D3's dispersion, relaxed 32 placings, and has a work of separation of 0.40 J/m² for this one", "PbBrF ends, before relaxing and in one cell of its face, in Br, Pb at 1.2 Å, F₂ at 2.6 Å", "CaPtF₆ ends, before relaxing and in one cell of its face, in F, F₂ at 0.8 Å, CaPt at 1.6 Å, F₃ at 2.4 Å (the cut goes through a plane of F₃, and leaves it partly filled, with F)"], "other_endings": [], "bonding": "shortest distance across 2.47 Å (F–Pb, the film's atom first); contacts within 1.17 times their covalent radii and 0.7 Å of both atoms' shortest: Ca–Br 1.1 per nm² at 2.99 Å", "structure": {"cell_A": [[4.174, 4.174, 0.0], [-12.523, 8.348, 0.0], [0.0, 0.0, 56.0]], "symbols": "Br Pb F F Pb Br Br Pb F F Pb Br Br Pb F F Pb Br Br Pb F F Pb Br Br Pb F F Pb Br Br Pb F F Pb Br Br Pb F F Pb Br Br Pb F F Pb Br Br Pb F F Pb Br Br Pb F F Pb Br Br Pb F F Pb Br Br Pb F F Pb Br Br Pb F F Pb Br Br Pb F F Pb Br Br Pb F F Pb Br F F F Ca Pt F F F F F F Ca Pt F F F F F F Ca Pt F F F F F F Ca Pt F F F F F F Ca Pt F F F F F F Ca Pt F F F F F F Ca Pt F F F F F F Ca Pt F F F F F F Ca Pt F F F F F F Ca Pt F F F F F F Ca Pt F F F F F F Ca Pt F F F F F F Ca Pt F F F F F F Ca Pt F F F F F F Ca Pt F F F F F F Ca Pt F F F", "substrate_atoms": 90, "positions_from_the_learned_potential_A": [[-6.26, 8.35, 6.84], [-8.35, 10.43, 8.12], [-8.35, 8.35, 9.58], [-6.26, 10.44, 9.58], [-6.26, 8.35, 11.04], [-8.35, 10.44, 12.25], [-6.26, 8.35, 14.51], [-8.35, 10.44, 15.7], [-8.35, 8.35, 17.15], [-6.26, 10.44, 17.15], [-6.26, 8.35, 18.61], [-8.35, 10.44, 19.8], [-6.26, 8.35, 22.06], [-8.34, 10.43, 23.34], [-8.31, 8.36, 24.8], [-6.24, 10.44, 24.81], [-6.28, 8.37, 26.23], [-8.29, 10.54, 27.5], [-2.08, 4.18, 6.84], [-4.18, 6.26, 8.12], [-4.17, 4.18, 9.58], [-2.08, 6.26, 9.58], [-2.09, 4.18, 11.04], [-4.17, 6.26, 12.25], [-2.09, 4.17, 14.51], [-4.17, 6.26, 15.7], [-4.17, 4.17, 17.15], [-2.09, 6.26, 17.15], [-2.09, 4.17, 18.61], [-4.17, 6.26, 19.8], [-2.09, 4.17, 22.06], [-4.21, 6.27, 23.4], [-4.15, 4.12, 24.68], [-2.05, 6.22, 24.69], [-2.09, 4.16, 26.11], [-4.14, 6.18, 27.2], [-6.26, 4.18, 6.84], [-8.35, 6.26, 8.12], [-4.17, 8.35, 9.58], [-6.26, 6.26, 9.58], [-6.26, 4.18, 11.04], [-8.35, 6.26, 12.25], [-6.26, 4.17, 14.51], [-8.35, 6.26, 15.7], [-4.17, 8.35, 17.15], [-6.26, 6.26, 17.15], [-6.26, 4.17, 18.61], [-8.35, 6.26, 19.8], [-6.26, 4.17, 22.06], [-8.35, 6.26, 23.35], [-4.25, 8.41, 24.78], [-6.33, 6.33, 24.77], [-2.04, 8.26, 26.4], [-8.5, 6.43, 27.67], [-10.43, 8.35, 6.84], [-0.0, 2.08, 8.12], [0.0, 0.0, 9.58], [-10.43, 10.44, 9.58], [-10.44, 8.35, 11.04], [-0.0, 2.09, 12.25], [-10.44, 8.35, 14.51], [-0.0, 2.09, 15.7], [0.0, 0.0, 17.15], [2.09, 2.09, 17.15], [-10.44, 8.35, 18.61], [-0.0, 2.09, 19.8], [-10.44, 8.35, 22.06], [0.01, 2.06, 23.32], [-8.35, 12.49, 24.72], [-10.4, 10.45, 24.71], [-10.46, 8.38, 26.38], [-0.08, 2.07, 27.19], [2.09, 4.18, 6.84], [-0.0, 6.26, 8.12], [0.0, 4.18, 9.58], [-2.08, 2.09, 9.58], [2.09, 4.18, 11.04], [-0.0, 6.26, 12.25], [2.09, 4.17, 14.51], [-0.0, 6.26, 15.7], [-0.0, 4.17, 17.15], [-2.09, 2.09, 17.15], [2.09, 4.17, 18.61], [-0.0, 6.26, 19.8], [2.09, 4.17, 22.06], [-0.01, 6.25, 23.24], [0.0, 4.19, 24.68], [-2.12, 2.05, 24.68], [2.09, 4.16, 26.21], [0.02, 6.21, 27.46], [-6.69, 7.6, 49.16], [-3.85, 4.19, 48.88], [-5.31, 9.86, 48.67], [-5.03, 6.09, 48.0], [-6.91, 9.12, 47.93], [-0.21, 6.27, 47.18], [-5.88, 7.87, 46.86], [-3.19, 7.03, 47.12], [-2.73, 4.25, 46.57], [-7.93, 5.46, 46.42], [-5.46, 4.73, 46.33], [-9.19, 7.07, 45.5], [-2.89, 8.15, 45.53], [-4.48, 7.39, 44.72], [-1.98, 6.7, 44.64], [-7.39, 8.03, 44.45], [-6.79, 5.12, 44.0], [-3.85, 4.42, 43.85], [-5.47, 9.94, 43.68], [-5.03, 6.09, 42.94], [-7.12, 9.23, 42.94], [-0.43, 6.42, 42.2], [-6.24, 7.75, 42.03], [-3.23, 7.02, 41.95], [-2.67, 4.13, 41.4], [-8.01, 5.48, 41.32], [-5.47, 4.73, 41.16], [-9.21, 7.14, 40.42], [-2.95, 8.18, 40.42], [-4.6, 7.47, 39.68], [-2.06, 6.71, 39.51], [-7.4, 8.06, 39.43], [-6.84, 5.17, 38.88], [-3.83, 4.44, 38.8], [-5.47, 9.94, 38.64], [-5.03, 6.09, 37.9], [-7.12, 9.23, 37.9], [-0.43, 6.42, 37.16], [-6.24, 7.75, 36.99], [-3.23, 7.02, 36.91], [-2.67, 4.13, 36.36], [-8.01, 5.48, 36.28], [-5.47, 4.73, 36.12], [-9.21, 7.14, 35.38], [-2.95, 8.18, 35.38], [-4.59, 7.45, 34.63], [-2.01, 6.73, 34.52], [-7.34, 8.22, 34.53], [-6.85, 5.22, 33.87], [-3.62, 4.49, 33.77], [-5.48, 10.07, 33.37], [-5.0, 6.03, 32.87], [-7.12, 9.15, 32.84], [-0.51, 6.35, 32.45], [-6.24, 7.64, 32.01], [-3.18, 7.17, 32.19], [-2.63, 3.81, 31.21], [-7.8, 5.43, 30.89], [-5.24, 4.54, 31.2], [-0.52, 4.6, 31.06], [-2.72, 7.92, 30.48], [-4.41, 7.25, 29.86], [-1.8, 6.25, 30.04], [-6.38, 4.47, 28.74], [1.66, 5.51, 49.16], [-8.02, 10.45, 48.88], [-1.14, 3.59, 48.67], [3.32, 4.01, 48.0], [-2.73, 2.86, 47.93], [-8.56, 8.36, 47.18], [-1.7, 1.61, 46.86], [-11.53, 9.12, 47.12], [-6.91, 10.51, 46.57], [0.42, 3.37, 46.42], [-9.64, 10.99, 46.33], [-0.84, 4.98, 45.5], [1.28, 1.89, 45.53], [-0.31, 1.13, 44.72], [-10.33, 8.79, 44.64], [0.96, 5.94, 44.45], [1.56, 3.03, 44.0], [-8.02, 10.68, 43.85], [-1.29, 3.68, 43.68], [3.31, 4.01, 42.94], [-2.95, 2.96, 42.94], [-8.78, 8.51, 42.2], [-2.06, 1.49, 42.03], [-11.58, 9.11, 41.95], [-6.84, 10.39, 41.4], [0.34, 3.39, 41.32], [-9.64, 10.99, 41.16], [-0.86, 5.05, 40.42], [1.23, 1.92, 40.42], [-0.43, 1.2, 39.68], [-10.41, 8.8, 39.51], [0.95, 5.98, 39.43], [1.51, 3.08, 38.88], [-8.01, 10.7, 38.8], [-1.29, 3.68, 38.64], [3.31, 4.01, 37.9], [-2.95, 2.96, 37.9], [-8.78, 8.51, 37.16], [-2.06, 1.49, 36.99], [-11.58, 9.11, 36.91], [-6.84, 10.39, 36.36], [0.34, 3.39, 36.28], [-9.64, 10.99, 36.12], [-0.86, 5.05, 35.38], [1.23, 1.92, 35.38], [-0.4, 1.2, 34.56], [-10.39, 8.81, 34.46], [0.98, 6.1, 34.56], [1.57, 3.15, 33.89], [-8.02, 10.66, 33.66], [-1.25, 3.75, 33.42], [3.38, 4.01, 32.77], [-2.96, 2.9, 32.91], [-8.75, 8.26, 32.3], [1.72, 5.39, 31.99], [-11.22, 8.3, 31.63], [-6.94, 9.93, 31.05], [0.05, 2.43, 31.86], [-9.73, 10.76, 31.26], [-9.37, 7.0, 30.62], [1.16, 1.57, 30.55], [-0.47, 0.73, 29.96], [-10.25, 8.84, 29.3], [0.9, 3.31, 29.66]], "relaxed_positions_A": [[-6.26, 8.35, 6.84], [-8.35, 10.43, 8.12], [-8.35, 8.35, 9.58], [-6.26, 10.44, 9.58], [-6.26, 8.35, 11.04], [-8.35, 10.44, 12.25], [-6.26, 8.35, 14.51], [-8.35, 10.44, 15.7], [-8.35, 8.35, 17.15], [-6.26, 10.44, 17.15], [-6.26, 8.35, 18.61], [-8.35, 10.44, 19.8], [-6.26, 8.35, 22.06], [-8.35, 10.43, 23.24], [-8.32, 8.35, 24.75], [-6.24, 10.43, 24.75], [-6.29, 8.37, 26.12], [-8.31, 10.55, 27.45], [-2.08, 4.18, 6.84], [-4.18, 6.26, 8.12], [-4.17, 4.18, 9.58], [-2.08, 6.26, 9.58], [-2.09, 4.18, 11.04], [-4.17, 6.26, 12.25], [-2.09, 4.17, 14.51], [-4.17, 6.26, 15.7], [-4.17, 4.17, 17.15], [-2.09, 6.26, 17.15], [-2.09, 4.17, 18.61], [-4.17, 6.26, 19.8], [-2.09, 4.17, 22.06], [-4.21, 6.27, 23.35], [-4.18, 4.11, 24.69], [-2.05, 6.23, 24.69], [-2.1, 4.15, 26.05], [-4.16, 6.18, 27.22], [-6.26, 4.18, 6.84], [-8.35, 6.26, 8.12], [-4.17, 8.35, 9.58], [-6.26, 6.26, 9.58], [-6.26, 4.18, 11.04], [-8.35, 6.26, 12.25], [-6.26, 4.17, 14.51], [-8.35, 6.26, 15.7], [-4.17, 8.35, 17.15], [-6.26, 6.26, 17.15], [-6.26, 4.17, 18.61], [-8.35, 6.26, 19.8], [-6.26, 4.17, 22.06], [-8.34, 6.25, 23.27], [-4.23, 8.41, 24.76], [-6.33, 6.31, 24.76], [-2.06, 8.25, 26.3], [-8.52, 6.46, 27.65], [-10.43, 8.35, 6.84], [-0.0, 2.08, 8.12], [0.0, 0.0, 9.58], [-10.43, 10.44, 9.58], [-10.44, 8.35, 11.04], [0.0, 2.09, 12.25], [-10.44, 8.35, 14.51], [0.0, 2.09, 15.7], [0.0, 0.0, 17.15], [2.09, 2.09, 17.15], [-10.44, 8.35, 18.61], [0.0, 2.09, 19.8], [-10.44, 8.35, 22.06], [-0.01, 2.08, 23.23], [-8.36, 12.5, 24.67], [-10.42, 10.44, 24.66], [-10.5, 8.37, 26.17], [-0.08, 2.04, 27.19], [2.09, 4.18, 6.84], [-0.0, 6.26, 8.12], [0.0, 4.18, 9.58], [-2.08, 2.09, 9.58], [2.09, 4.18, 11.04], [0.0, 6.26, 12.25], [2.09, 4.17, 14.51], [0.0, 6.26, 15.7], [0.0, 4.17, 17.15], [-2.09, 2.09, 17.15], [2.09, 4.17, 18.61], [0.0, 6.26, 19.8], [2.09, 4.17, 22.06], [-0.02, 6.26, 23.2], [-0.03, 4.18, 24.66], [-2.13, 2.05, 24.66], [2.07, 4.15, 26.1], [0.02, 6.18, 27.48], [-6.64, 7.59, 49.14], [-3.8, 4.19, 48.86], [-5.27, 9.85, 48.65], [-4.98, 6.09, 47.98], [-6.86, 9.12, 47.91], [-0.17, 6.27, 47.16], [-5.83, 7.87, 46.84], [-3.14, 7.03, 47.1], [-2.69, 4.25, 46.55], [-7.88, 5.46, 46.4], [-5.42, 4.73, 46.31], [-9.15, 7.07, 45.48], [-2.85, 8.15, 45.51], [-4.44, 7.39, 44.7], [-1.93, 6.7, 44.62], [-7.35, 8.03, 44.43], [-6.75, 5.12, 43.98], [-3.8, 4.42, 43.83], [-5.42, 9.94, 43.66], [-4.99, 6.09, 42.92], [-7.08, 9.22, 42.92], [-0.38, 6.42, 42.18], [-6.19, 7.75, 42.01], [-3.18, 7.02, 41.93], [-2.62, 4.13, 41.38], [-7.96, 5.48, 41.3], [-5.42, 4.72, 41.14], [-9.16, 7.14, 40.4], [-2.9, 8.18, 40.4], [-4.56, 7.46, 39.66], [-2.02, 6.71, 39.49], [-7.36, 8.06, 39.41], [-6.8, 5.17, 38.86], [-3.79, 4.43, 38.78], [-5.42, 9.94, 38.62], [-4.99, 6.09, 37.88], [-7.08, 9.22, 37.88], [-0.38, 6.42, 37.14], [-6.19, 7.75, 36.97], [-3.18, 7.02, 36.89], [-2.62, 4.13, 36.34], [-7.96, 5.48, 36.26], [-5.42, 4.72, 36.1], [-9.16, 7.14, 35.36], [-2.9, 8.18, 35.36], [-4.54, 7.43, 34.61], [-1.95, 6.73, 34.52], [-7.34, 8.22, 34.5], [-6.78, 5.23, 33.87], [-3.65, 4.5, 33.75], [-5.48, 10.06, 33.45], [-4.95, 6.05, 32.73], [-7.1, 9.17, 32.84], [-0.47, 6.34, 32.4], [-6.21, 7.69, 32.01], [-3.11, 7.21, 32.27], [-2.59, 3.85, 31.25], [-7.82, 5.42, 30.93], [-5.23, 4.54, 31.11], [-0.48, 4.65, 30.92], [-2.74, 7.91, 30.51], [-4.44, 7.14, 30.07], [-1.85, 6.23, 30.08], [-6.51, 4.39, 28.73], [1.7, 5.51, 49.14], [-7.98, 10.45, 48.86], [-1.1, 3.59, 48.65], [3.37, 4.01, 47.98], [-2.69, 2.85, 47.91], [-8.52, 8.36, 47.16], [-1.66, 1.61, 46.84], [-11.49, 9.12, 47.1], [-6.86, 10.51, 46.55], [0.46, 3.37, 46.4], [-9.59, 10.99, 46.31], [-0.8, 4.98, 45.48], [1.33, 1.88, 45.51], [-0.26, 1.13, 44.7], [-10.28, 8.78, 44.62], [1.0, 5.94, 44.43], [1.6, 3.03, 43.98], [-7.98, 10.68, 43.83], [-1.25, 3.68, 43.66], [3.36, 4.01, 42.92], [-2.9, 2.96, 42.92], [-8.73, 8.51, 42.18], [-2.02, 1.49, 42.01], [-11.53, 9.11, 41.93], [-6.8, 10.39, 41.38], [0.38, 3.39, 41.3], [-9.6, 10.99, 41.14], [-0.82, 5.05, 40.4], [1.27, 1.92, 40.4], [-0.38, 1.2, 39.66], [-10.37, 8.79, 39.49], [0.99, 5.98, 39.41], [1.55, 3.08, 38.86], [-7.96, 10.7, 38.78], [-1.25, 3.68, 38.62], [3.36, 4.01, 37.88], [-2.9, 2.96, 37.88], [-8.73, 8.51, 37.14], [-2.02, 1.49, 36.97], [-11.53, 9.11, 36.89], [-6.8, 10.39, 36.34], [0.38, 3.39, 36.26], [-9.6, 10.99, 36.1], [-0.82, 5.05, 35.36], [1.27, 1.92, 35.36], [-0.35, 1.19, 34.54], [-10.35, 8.82, 34.45], [1.0, 6.1, 34.55], [1.62, 3.14, 33.89], [-8.03, 10.67, 33.65], [-1.25, 3.75, 33.47], [3.44, 4.04, 32.7], [-2.94, 2.91, 32.91], [-8.69, 8.28, 32.21], [1.76, 5.41, 32.01], [-11.16, 8.37, 31.7], [-6.87, 10.01, 31.1], [0.09, 2.55, 31.87], [-9.67, 10.79, 31.24], [-9.3, 7.05, 30.47], [1.2, 1.62, 30.6], [-0.45, 0.76, 30.1], [-10.24, 8.88, 29.37], [0.96, 3.33, 29.66]], "largest_force_eV_per_A": 0.132}, "notes_on_the_results": {"warnings": ["Alone, the slab of CaPtF₆ has states deep in its gap, as a face that isn't fully reconstructed does. Its bare levels, the dipole and the work may therefore be far from a real surface's, and so may the line-up where the crystals hardly bond.", "The comparison with measurements had no search of the whole zone, and took every spin–orbit shift from r²SCAN, so it doesn't test how the edges of PbBrF are found here."]}, "run_times": ["structure search with the learned potential PET-MAD and D3 (218 atoms): 926 s on 16 vCPUs (AMD EPYC).", "r²SCAN+rVV10 potentials and edges of a bulk crystal in our DFT code, 2 runs (6 to 8 atoms): 6 to 10 s each on 16 vCPUs (AMD EPYC, Intel Xeon).", "HSE06 band edges of a bulk crystal in our DFT code, 2 runs (6 to 8 atoms): 7 s each on 16 vCPUs (AMD EPYC).", "r²SCAN+rVV10 relaxation of a slab in our DFT code, 3 runs (90 to 218 atoms): 169 to 3,289 s each on 16 vCPUs (AMD EPYC, Intel Xeon).", "r²SCAN+rVV10 single point of a slab in our DFT code, 3 runs (90 to 218 atoms): 58 to 480 s each on 16 vCPUs (AMD EPYC, Intel Xeon).", "HSE06 band edges of PbBrF, at listed points and over the zone, in our DFT code (6 atoms): 11 s on 16 vCPUs (AMD EPYC).", "HSE06 band edges of PbBrF over the zone, without and with spin–orbit coupling, each started from r²SCAN, in our DFT code (6 atoms): 114 s on 16 vCPUs (Intel Xeon).", "HSE06 band edges of CaPtF₆, at listed points and over the zone, in our DFT code (8 atoms): 15 s on 16 vCPUs (AMD EPYC)."]}